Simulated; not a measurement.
{"film": "amorphous In–Zn oxide (In:Zn = 1:3)", "defect": "an added N₂ molecule", "series": "N₂ molecules in amorphous In–Zn oxide (In:Zn = 1:3), from site to site", "method": "Plane-wave PAW DFT in our DFT code, at the one k-point (¼, ¼, ¼) and at the film's own fixed lattice. r²SCAN found the structures, with the middle of a smooth cutoff at 330 eV in the searches and then at 540 eV. HSE06, DD-PBE0 and HISS are single points at those structures, at 510 eV. DD-PBE0 has 1/ε∞ = 0.252 of exact exchange, by the film's calculated ε∞, and HISS is a double range-separated hybrid. An even number of electrons was relaxed without spin, and then tested for a lower magnetic state in r²SCAN, but not in the hybrids. \"HSE06, relaxed\" is no single point, but has each structure converged again in HSE06. At each charge DFT relaxed starting structures about the site. Where a first round of those gave a form of the wanted sort, with an even number of electrons, a learned potential proposed more. The lowest form of that sort was taken, which needn't be the lowest in the cell. Where hops were searched, it then settled, step by step, into any lower minimum that it reaches with its charge kept, either over less than 0.2 eV or, if that minimum is no hop away, by a way no higher than its lowest hop. The film wasn't annealed about it. Only whole, neutral N₂ was searched. The first starts lay within about 3.5 Å of the chosen O, and were followed wherever they relaxed to. No dispersion correction was added, which would lower a molecule's energy in the film. Its turning and rattling are treated as harmonic vibrations, which is crude in a wide void. A hop moves the defect by over 1.5 Å, or changes which anions are bonded to each other. It keeps its charge all the way, and in r²SCAN has a barrier back of at least 0.15 eV. Ways on which the charge leaves for a band weren't aimed at, and don't count. A hop may only cross the void that it's in, and leaving that can take several times as much, so the lowest doesn't show how mobile it is. It starts beside its cell's widest void, so the barriers to leaving that are probably higher than those between narrower places. A hop's barrier is r²SCAN's highest saddle over the start, with no zero-point energy or correction for images. Where it has several, those within 0.1 eV of that one were tested too, and some lower ones, as where its prefactor is large. Its rate adds the waiting time over any of them that lengthens the wait by a quarter or more in some method. An untested one may still be the slowest. A rate is along that one way, and counts no time in any minimum but the start. A hop's end may fall further. A single hop may be undone, so these aren't the activation energies of diffusion. Climbing-image nudged elastic bands (NEBs) ran towards the likeliest neighbouring minima. A saddle was sought at each hump, and any that converged was relaxed down both sides, until saddles, or NEBs with no hump, joined the two ends, or a few rounds had run. The lowest hops found are given, with each sort of end in turn. Rates are from harmonic transition-state theory with quantum modes and no thermal expansion, times Skodje and Truhlar's tunnelling factor for a parabolic barrier. A prefactor is one saddle's rate divided by exp(−barrier/kT), so it includes the zero-point energy, which the barrier leaves out. Every method's rate has r²SCAN's prefactor, in which any other mode within 15 cm⁻¹ of zero counts as 15. The modes are the whole cell's, at the lower cutoff. Structures and charges are r²SCAN's. A way that was still unjoined after a few rounds of NEBs was dropped, unless those put it under every joined hop, in which case more were run. In, Ga and Zn count as bonded to O, F or N within 2.65, 2.35 and 2.5 Å, and to Cl within 0.35 more. Two anions are bonded within 2.1 Å, or 2.3 with Cl. A metal's count of O leaves out an added O₂. Its bond to O is broken or made if it passes that length by 0.15 Å on both sides.", "film's_making": "The film is modelled by 7 cubic, periodic and stoichiometric cells of 153 atoms, with no surface and no hydrogen of their own. A learned potential cooled each from a melt, at 30 K/ps from 1,900 to 700 K, at no pressure. Most compositions were cooled more slowly, but those like this one then tend to crystallise. 3 more of this film's cells were dropped for beginning to crystallise. r²SCAN relaxed the cells to zero pressure, though a cube keeps a shear stress of about 1 GPa, and aged them: it put a vacancy (neutral, and +2) or a proton at each O, or a hydride beside each metal atom, relaxed, undid that and relaxed again, and kept any form that was over 0.04 eV lower with no O–O or metal–metal bond. A wider search can still find lower ones. A sputtered or ALD film isn't made so, and its structure may differ.", "known_errors": "At 14 sites of seven such defects in two compositions, r²SCAN's search was repeated with about twice the starts and paths. Two, of F and Cl in an O's place, found lower starts and hadn't ended. Of the others' 14 lowest barriers, eight stayed within 0.05 eV, and six fell, by 3 to 23%, so a lower hop is often missed. Converged again in cells four times as large, in r²SCAN at the lower cutoff, 13 barriers moved by 0.06 eV (root mean square; 4% of their mean), and one of them by about 20%. Another, which moves 26 atoms, didn't converge there. At the same structures, 94 r²SCAN barriers, none of them O₂'s, differed in VASP by 0.05 eV (root mean square; 4% of their mean), and the oxide ion's by 9%. Against the RPA at the same structures, 131 barriers of F, Cl, N₂ and the oxide ion differed by 8% in r²SCAN, 4% in HSE06, 5% in DD-PBE0 and 14% in HISS (root mean squares, over their mean of 1.3 eV). These defects' prefactors weren't tested, and nor was the harmonic approximation.", "lab_check": "We know of no measured barrier or rate that is surely this defect's, so these values are unchecked.", "cell": {"atoms": "In18 Zn54 O81", "side_Å": 12.27, "film's_density_g/cm³": 6.03}, "site": "cell 2, site 117, an O that was chosen beside its cell's widest void", "charges": [{"charge": "0", "start": {"it_is": "an N₂ molecule", "bonds": ["N–N at 1.100 Å"], "its_anions": [{"atom": "N", "its_metals_(and_how_many_O_each_has)": "Zn at 2.23 Å (4 O)", "Bader_charge_e": -0.13}, {"atom": "N", "its_metals_(and_how_many_O_each_has)": "Zn at 2.38 Å (4 O)", "Bader_charge_e": -0.03}]}, "search": "12 relaxations at neighbouring places, 14 NEBs and 11 saddles, some of which may be the same", "hops": [{"hop": "from an N₂ molecule to N₂O", "its_move_Å": 1.86, "saddles_on_the_way": 1, "film's_change": {"furthest_move": "N by 2.22 Å", "move_over_0.5_Å": "2 N, 2 Zn and 3 O", "bonds_broken": "3 Zn–O", "bonds_made": "1 In–O and 2 Zn–O"}, "saddle": {"its_unstable_mode_moves_most": "Zn", "bonds": ["N–N at 1.109 Å"], "its_anions": [{"atom": "N", "its_metals_(and_how_many_O_each_has)": "Zn at 2.08 Å (2 O)", "Bader_charge_e": -0.2}, {"atom": "N", "its_metals_(and_how_many_O_each_has)": "Zn at 2.26 Å (4 O)", "Bader_charge_e": 0.01}], "moving_O's_metals": "Zn at 1.97 Å (4 O), Zn at 2.01 Å (5 O), In at 2.04 Å (5 O)", "atoms_within_3.5_Å_of_the_moving_O_xyz": "O 0.00 0.00 0.00; Zn -1.77 -0.66 -0.58; Zn 0.56 0.54 -1.85; In 0.67 -1.78 0.73; N 1.18 1.54 0.98; N 0.45 2.37 1.03; Zn -1.58 1.90 0.93; O -1.53 0.32 -2.20; O -0.94 -2.52 -0.70; O -2.56 -0.88 1.22; O 0.48 2.54 -1.68; O 2.49 0.10 -1.86; O 0.14 -1.46 2.76; O 2.80 -1.65 1.12", "imaginary_wavenumber_cm⁻¹": 92}, "end": {"it_is": "N₂O", "bonds": ["O–N at 2.081 Å", "N–N at 1.119 Å"], "its_anions": [{"atom": "O", "its_metals_(and_how_many_O_each_has)": "Zn at 1.96 Å (4 O), Zn at 2.00 Å (4 O), In at 2.34 Å (6 O)", "Bader_charge_e": -1.15}, {"atom": "N", "its_metals_(and_how_many_O_each_has)": "Zn at 2.04 Å (4 O)", "Bader_charge_e": -0.1}, {"atom": "N", "its_metals_(and_how_many_O_each_has)": "Zn at 2.14 Å (3 O), Zn at 2.33 Å (4 O)", "Bader_charge_e": -0.2}]}, "end_over_the_start_eV": {"r²SCAN": 0.41, "HSE06": 0.62, "DD-PBE0": 0.63, "HISS": 0.79}, "barrier_eV": {"r²SCAN": 0.89, "HSE06": 1.05, "DD-PBE0": 1.05, "HISS": 1.16}, "barrier's_range_across_methods": {"eV": 0.28, "percent_of_their_mean": 26}, "zero-point_change_eV": -0.01, "rates": {"100 °C": {"prefactor_THz": 5.2, "log10_of_the_rate_per_second": {"r²SCAN": 0.7, "HSE06": -1.5, "DD-PBE0": -1.5, "HISS": -3.0}, "range_in_decades": 3.7}, "250 °C": {"prefactor_THz": 4.9, "log10_of_the_rate_per_second": {"r²SCAN": 4.1, "HSE06": 2.6, "DD-PBE0": 2.5, "HISS": 1.5}, "range_in_decades": 2.7}, "400 °C": {"prefactor_THz": 4.7, "log10_of_the_rate_per_second": {"r²SCAN": 6.0, "HSE06": 4.8, "DD-PBE0": 4.8, "HISS": 4.0}, "range_in_decades": 2.1}}, "notes": ["At the saddle, a run in relaxed HSE06 failed.", "At the end, relaxing in HSE06 led to another structure, with a move of 0.3 Å, so that has no value."]}], "barriers_of_the_other_hops_that_were_found,_in_r²SCAN_at_the_lower_cutoff_eV": [2.94]}], "note_on_the_runs": "A run of rough relaxations has up to four, with the time of all and the steps of the longest.", "run_times": ["rough r²SCAN relaxations of a search, in our DFT code, 3 runs (155 atoms): 342 to 631 s each on 4 vCPUs (AMD EPYC).", "rough r²SCAN bands, with their saddles and descents, in our DFT code, 14 runs (155 atoms): 130 to 8,010 s each on 4 vCPUs (AMD EPYC, Intel Xeon).", "r²SCAN saddle search and single point, in our DFT code (155 atoms): 401 s on 8 vCPUs (Intel Xeon).", "single points in HSE06, DD-PBE0, HISS, with the search for lower states, in our DFT code, 2 runs (155 atoms): 503 to 1,124 s each on 16 vCPUs (AMD EPYC, Intel Xeon).", "r²SCAN relaxation and single point, in our DFT code (155 atoms): 412 s on 8 vCPUs (Intel Xeon).", "HSE06 relaxation and single point, in our DFT code (155 atoms): 360 s on 16 vCPUs (AMD EPYC).", "the whole cell's rough r²SCAN force constants, by finite differences, in our DFT code, 2 runs (155 atoms): 154 to 158 s each on one H100."]}